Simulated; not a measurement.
{"series": "Core-level shifts of the host's atoms around a guest on a site of O in monoclinic ZrO₂", "what_changes": "the guest and the charge, and with them at times the shape or the kind of site", "about": "These values are gathered from the members' own records, and the series may have further members that aren't given here. A pair of members is compared in the methods that have both. The methods disagree on it if two put it in opposite orders, each by more than any stated margin, and it's otherwise too close to tell if one is within that margin. Signs are counted likewise. A percentage is null where the mean size is within the margin. Agreement between methods doesn't show that they're right.", "quantities": [{"quantity": "the Zr 3d shift of the defect's own Zr, or else of the one whose bonds it changes most, or if our count of bonds finds none, of the one within 5.5 Å that has the largest initial-state shift, against its own site in the perfect crystal (or, if it's on none, the mean of the sites), in eV", "methods_and_checks": ["Each is a ΔSCF shift in VASP, with a whole core hole, on r²SCAN's structure in a cell of 144 sites, and is positive for a higher binding energy. A small v is a vacancy. This method missed its lab check: r²SCAN's shifts of hosts' atoms were a mean 56% off those measured for the same bonds at surfaces, at interfaces and in films, mostly too large at charged defects and too small at neutral ones, and its shifts of guests were 89% off. That of Si–H in silicon had the wrong sign, and no metal's line was checked."], "members": [{"member": "As_O(+1)", "note": "The Zr is on or near a site of its own, 2.4 Å from the nearest part of the defect, and has 6 O at 2.09 to 2.25 Å and 1 As at 2.54 Å. The empty site of O is of kind 2 of 2, which has 3 Zr at 2.05 to 2.16 Å in the perfect crystal. Another Zr's initial-state shift in r²SCAN is the other way, +0.39 eV against this one's -0.24. With the hole the far atoms feel only part of the charge that they do of a hole in the perfect crystal (65% in r²SCAN, 65% in HSE06 and 67% in PBEsol). So some charge may have fallen towards that hole, or another final state may lie close by, and this shift is less sure.", "r²SCAN": -0.64, "HSE06": -0.67, "PBEsol": -0.6}, {"member": "As_O(-1)", "note": "The Zr is on or near a site of its own, 2.5 Å from the nearest part of the defect, and has 6 O at 2.07 to 2.35 Å and 1 As at 2.47 Å. The site of O that holds As is of kind 2 of 2, which has 3 Zr at 2.05 to 2.16 Å in the perfect crystal.", "r²SCAN": -1.16, "HSE06": -1.23, "PBEsol": -1.08}, {"member": "C_O(-2)", "note": "The Zr is on or near a site of its own, 2.1 Å from the nearest part of the defect, and has 6 O at 2.09 to 2.30 Å and 1 C at 2.12 Å. The site of O that holds C is of kind 1 of 2, which has 4 Zr at 2.15 to 2.27 Å in the perfect crystal.", "r²SCAN": -1.5, "HSE06": -1.6, "PBEsol": -1.38}, {"member": "Cl_O(+1)", "note": "The Zr is on or near a site of its own, 2.6 Å from the nearest part of the defect, and has 6 O at 2.04 to 2.25 Å and 1 Cl at 2.63 Å. The site of O that holds Cl is of kind 2 of 2, which has 3 Zr at 2.05 to 2.16 Å in the perfect crystal.", "r²SCAN": 0.33, "HSE06": 0.35, "PBEsol": 0.3}, {"member": "Cl_O(+3)", "note": "The Zr is on or near a site of its own, 2.4 Å from the nearest part of the defect, and has 6 O at 2.00 to 2.30 Å and 1 Cl at 2.50 Å. The empty site of O is of kind 2 of 2, which has 3 Zr at 2.05 to 2.16 Å in the perfect crystal. In the search for starts, the same atoms had a lower state as another defect, so this one is metastable.", "r²SCAN": 0.72, "HSE06": 0.79, "PBEsol": 0.68}, {"member": "Cl_O(-1)", "note": "The Zr is on or near a site of its own, 2.4 Å from the nearest part of the defect, and has 6 O at 2.14 to 2.25 Å and 1 Cl at 2.44 Å. The site of O that holds Cl is of kind 2 of 2, which has 3 Zr at 2.05 to 2.16 Å in the perfect crystal. With the hole the far atoms feel only part of the charge that they do of a hole in the perfect crystal (40% in r²SCAN and 66% in HSE06). So some charge may have fallen towards that hole, or another final state may lie close by, and this shift is less sure.", "r²SCAN": -2.39, "HSE06": -3.01}, {"member": "F_O(+1)", "note": "The Zr is on or near a site of its own, 2.2 Å from the nearest part of the defect, and has 6 O at 2.05 to 2.24 Å and 1 F at 2.20 Å. The site of O that holds F is of kind 2 of 2, which has 3 Zr at 2.05 to 2.16 Å in the perfect crystal.", "r²SCAN": 0.48, "HSE06": 0.51, "PBEsol": 0.46}, {"member": "N_O(-1)", "note": "The Zr is on or near a site of its own, 2.1 Å from the nearest part of the defect, and has 6 O at 2.07 to 2.28 Å and 1 N at 2.13 Å. The site of O that holds N is of kind 1 of 2, which has 4 Zr at 2.15 to 2.27 Å in the perfect crystal.", "r²SCAN": -0.65, "HSE06": -0.69, "PBEsol": -0.6}, {"member": "S_O(+2)", "note": "The Zr is on or near a site of its own, 2.3 Å from the nearest part of the defect, and has 6 O at 2.04 to 2.28 Å and 1 S at 2.52 Å. The empty site of O is of kind 2 of 2, which has 3 Zr at 2.05 to 2.16 Å in the perfect crystal.", "r²SCAN": 0.23, "HSE06": 0.26, "PBEsol": 0.21}, {"member": "S_O(0)", "note": "The Zr is on or near a site of its own, 2.4 Å from the nearest part of the defect, and has 6 O at 2.05 to 2.35 Å and 1 S at 2.40 Å. The site of O that holds S is of kind 2 of 2, which has 3 Zr at 2.05 to 2.16 Å in the perfect crystal.", "r²SCAN": -0.36, "HSE06": -0.37, "PBEsol": -0.34}, {"member": "Se_O(+2)", "note": "The Zr is on or near a site of its own, 2.3 Å from the nearest part of the defect, and has 6 O at 2.02 to 2.18 Å and 1 Se at 2.96 Å. The empty site of O is of kind 2 of 2, which has 3 Zr at 2.05 to 2.16 Å in the perfect crystal.", "r²SCAN": 0.51, "HSE06": 0.55, "PBEsol": 0.48}, {"member": "Se_O(0)", "note": "The Zr is on or near a site of its own, 2.5 Å from the nearest part of the defect, and has 6 O at 2.05 to 2.36 Å and 1 Se at 2.48 Å. The site of O that holds Se is of kind 2 of 2, which has 3 Zr at 2.05 to 2.16 Å in the perfect crystal.", "r²SCAN": -0.46, "HSE06": -0.48, "PBEsol": -0.44}, {"member": "Te_O(+2)", "note": "The Zr is on or near a site of its own, 2.5 Å from the nearest part of the defect, and has 6 O at 2.03 to 2.29 Å and 1 Te at 2.63 Å. The empty site of O is of kind 2 of 2, which has 3 Zr at 2.05 to 2.16 Å in the perfect crystal. With the hole the far atoms feel only part of the charge that they do of a hole in the perfect crystal (64% in r²SCAN, 66% in HSE06 and 67% in PBEsol). So some charge may have fallen towards that hole, or another final state may lie close by, and this shift is less sure.", "r²SCAN": -0.28, "HSE06": -0.26, "PBEsol": -0.26}, {"member": "Te_O(0)", "note": "The Zr is on or near a site of its own, 2.6 Å from the nearest part of the defect, and has 6 O at 2.04 to 2.42 Å and 1 Te at 2.61 Å. The site of O that holds Te is of kind 2 of 2, which has 3 Zr at 2.05 to 2.16 Å in the perfect crystal.", "r²SCAN": -0.7, "HSE06": -0.73, "PBEsol": -0.65}], "agreement": {"margin": 0.1, "all methods": {"on_each_member's_sign": {"agree": 14, "disagree": 0}, "on_each_pair's_order": {"agree": 84, "disagree": 0, "too_close_to_tell": 7}}, "HSE06 against r²SCAN": {"on_each_member's_sign": {"agree": 14, "disagree": 0}, "on_each_pair's_order": {"agree": 84, "disagree": 0, "too_close_to_tell": 7}, "mean_difference": -0.0507, "mean_absolute_difference_as_percent_of_the_mean_size": 10.9, "mean_absolute_difference_in_changes_between_members_as_percent_of_their_mean_size": 13.7}, "PBEsol against r²SCAN": {"on_each_member's_sign": {"agree": 13, "disagree": 0}, "on_each_pair's_order": {"agree": 71, "disagree": 0, "too_close_to_tell": 7}, "mean_difference": 0.02, "mean_absolute_difference_as_percent_of_the_mean_size": 6.7, "mean_absolute_difference_in_changes_between_members_as_percent_of_their_mean_size": 6.9}}}, {"quantity": "the O 1s shift of any O that is bonded to H, or else of the defect's own O, or else of the one whose bonds it changes most, or if our count of bonds finds none, of the one within 5.5 Å that has the largest initial-state shift, against its own site in the perfect crystal (or, if it's on none, the mean of the sites), in eV", "methods_and_checks": ["Each is a ΔSCF shift in VASP, with a whole core hole, on r²SCAN's structure in a cell of 144 sites, and is positive for a higher binding energy. A small v is a vacancy. This method missed its lab check: r²SCAN's shifts of hosts' atoms were a mean 56% off those measured for the same bonds at surfaces, at interfaces and in films, mostly too large at charged defects and too small at neutral ones, and its shifts of guests were 89% off. That of Si–H in silicon had the wrong sign, and no metal's line was checked."], "members": [{"member": "As_O(+1)", "note": "The O is on or near a site of its own, 2.0 Å from the nearest part of the defect, and has 1 As at 1.97 Å and 3 Zr at 2.13 to 2.35 Å. The empty site of O is of kind 2 of 2, which has 3 Zr at 2.05 to 2.16 Å in the perfect crystal.", "r²SCAN": 1.01, "HSE06": 1.04, "PBEsol": 0.98}, {"member": "As_O(-1)", "note": "The O is on or near a site of its own, 2.7 Å from the nearest part of the defect, and has 3 Zr at 2.09 to 2.20 Å and 1 O at 2.67 Å. It was chosen for its initial-state shift. The site of O that holds As is of kind 2 of 2, which has 3 Zr at 2.05 to 2.16 Å in the perfect crystal.", "r²SCAN": -0.65, "HSE06": -0.65, "PBEsol": -0.6}, {"member": "C_O(-2)", "note": "The O is on or near a site of its own, 2.6 Å from the nearest part of the defect, and has 3 Zr at 2.01 to 2.19 Å. It was chosen for its initial-state shift. The site of O that holds C is of kind 1 of 2, which has 4 Zr at 2.15 to 2.27 Å in the perfect crystal.", "r²SCAN": -0.64, "HSE06": -0.68, "PBEsol": -0.6}, {"member": "Cl_O(+1)", "note": "The O is on or near a site of its own, 4.4 Å from the nearest part of the defect, and has 4 Zr at 2.05 to 2.29 Å. It was chosen for its initial-state shift. The site of O that holds Cl is of kind 2 of 2, which has 3 Zr at 2.05 to 2.16 Å in the perfect crystal.", "r²SCAN": 0.56, "HSE06": 0.57, "PBEsol": 0.54}, {"member": "Cl_O(+3)", "note": "The O is on or near a site of its own, 1.8 Å from the nearest part of the defect, and has 1 Cl at 1.80 Å and 3 Zr at 2.21 to 2.39 Å. The empty site of O is of kind 2 of 2, which has 3 Zr at 2.05 to 2.16 Å in the perfect crystal. In the search for starts, the same atoms had a lower state as another defect, so this one is metastable.", "r²SCAN": 2.04, "HSE06": 2.18, "PBEsol": 1.94}, {"member": "Cl_O(-1)", "note": "The O is on or near a site of its own, 4.4 Å from the nearest part of the defect, and has 4 Zr at 2.06 to 2.28 Å. It was chosen for its initial-state shift. The site of O that holds Cl is of kind 2 of 2, which has 3 Zr at 2.05 to 2.16 Å in the perfect crystal. Another O's initial-state shift in r²SCAN is the other way, -0.26 eV against this one's +0.27. With the hole the lowest empty level lies only 0.08 eV in r²SCAN and 0.08 eV in PBEsol above the highest filled one, at this k-point, and the far atoms feel only part of the charge that they do of a hole in the perfect crystal (54% in r²SCAN, 56% in HSE06 and 57% in PBEsol). So some charge may have fallen towards that hole, or another final state may lie close by, and this shift is less sure.", "r²SCAN": 0.22, "HSE06": 0.25, "PBEsol": 0.21}, {"member": "F_O(+1)", "note": "The O is on or near a site of its own, 4.3 Å from the nearest part of the defect, and has 4 Zr at 2.12 to 2.30 Å. It was chosen for its initial-state shift. The site of O that holds F is of kind 2 of 2, which has 3 Zr at 2.05 to 2.16 Å in the perfect crystal.", "r²SCAN": 0.4, "HSE06": 0.41, "PBEsol": 0.39}, {"member": "N_O(-1)", "note": "The O is on or near a site of its own, 4.3 Å from the nearest part of the defect, and has 3 Zr at 2.05 to 2.14 Å. It was chosen for its initial-state shift. The site of O that holds N is of kind 1 of 2, which has 4 Zr at 2.15 to 2.27 Å in the perfect crystal.", "r²SCAN": -0.33, "HSE06": -0.33, "PBEsol": -0.31}, {"member": "S_O(+2)", "note": "The O is on or near a site of its own, 1.7 Å from the nearest part of the defect, and has 1 S at 1.70 Å and 3 Zr at 2.18 to 2.28 Å. The empty site of O is of kind 2 of 2, which has 3 Zr at 2.05 to 2.16 Å in the perfect crystal.", "r²SCAN": 2.52, "HSE06": 2.62, "PBEsol": 2.38}, {"member": "S_O(0)", "note": "The O is on or near a site of its own, 4.3 Å from the nearest part of the defect, and has 4 Zr at 2.10 to 2.27 Å. It was chosen for its initial-state shift. The site of O that holds S is of kind 2 of 2, which has 3 Zr at 2.05 to 2.16 Å in the perfect crystal. Another O shifts the other way, by -0.27 eV in r²SCAN.", "r²SCAN": 0.27, "HSE06": 0.27, "PBEsol": 0.26}, {"member": "Se_O(+2)", "note": "The O is on or near a site of its own, 1.9 Å from the nearest part of the defect, and has 1 Se at 1.92 Å and 3 Zr at 2.21 to 2.24 Å. The empty site of O is of kind 2 of 2, which has 3 Zr at 2.05 to 2.16 Å in the perfect crystal.", "r²SCAN": 1.38, "HSE06": 1.44, "PBEsol": 1.33}, {"member": "Se_O(0)", "note": "The O is on or near a site of its own, 4.4 Å from the nearest part of the defect, and has 4 Zr at 2.08 to 2.28 Å. It was chosen for its initial-state shift. The site of O that holds Se is of kind 2 of 2, which has 3 Zr at 2.05 to 2.16 Å in the perfect crystal. Another O's initial-state shift in r²SCAN is the other way, -0.19 eV against this one's +0.28.", "r²SCAN": 0.31, "HSE06": 0.31, "PBEsol": 0.3}, {"member": "Te_O(+2)", "note": "The O is on or near a site of its own, 2.2 Å from the nearest part of the defect, and has 3 Zr at 2.14 to 2.30 Å and 1 Te at 2.20 Å. It was chosen for its initial-state shift. The empty site of O is of kind 2 of 2, which has 3 Zr at 2.05 to 2.16 Å in the perfect crystal.", "r²SCAN": 0.72, "HSE06": 0.75, "PBEsol": 0.72}, {"member": "Te_O(0)", "note": "The O is on or near a site of its own, 4.4 Å from the nearest part of the defect, and has 4 Zr at 2.05 to 2.28 Å. It was chosen for its initial-state shift. The site of O that holds Te is of kind 2 of 2, which has 3 Zr at 2.05 to 2.16 Å in the perfect crystal. Another O's initial-state shift in r²SCAN is the other way, -0.25 eV against this one's +0.34.", "r²SCAN": 0.37, "HSE06": 0.37, "PBEsol": 0.36}], "agreement": {"margin": 0.1, "all methods": {"on_each_member's_sign": {"agree": 14, "disagree": 0}, "on_each_pair's_order": {"agree": 83, "disagree": 0, "too_close_to_tell": 8}}, "HSE06 against r²SCAN": {"on_each_member's_sign": {"agree": 14, "disagree": 0}, "on_each_pair's_order": {"agree": 83, "disagree": 0, "too_close_to_tell": 8}, "mean_difference": 0.0264, "mean_absolute_difference_as_percent_of_the_mean_size": 3.9, "mean_absolute_difference_in_changes_between_members_as_percent_of_their_mean_size": 4.7}, "PBEsol against r²SCAN": {"on_each_member's_sign": {"agree": 14, "disagree": 0}, "on_each_pair's_order": {"agree": 83, "disagree": 0, "too_close_to_tell": 8}, "mean_difference": -0.02, "mean_absolute_difference_as_percent_of_the_mean_size": 4.4, "mean_absolute_difference_in_changes_between_members_as_percent_of_their_mean_size": 5.2}}}]}